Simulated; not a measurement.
{"film": "amorphous In–Zn oxide (In:Zn = 5:1)", "defect": "one added F", "method": "Plane-wave PAW DFT in our DFT code, at the one k-point (¼, ¼, ¼) and at the film's own fixed lattice. r²SCAN found the structures, with the middle of a smooth cutoff at 330 eV in the searches and then at 540 eV. HSE06, DD-PBE0 and HISS are single points at those structures, at 510 eV. DD-PBE0 has 1/ε∞ = 0.244 of exact exchange, by the film's calculated ε∞, and HISS is a double range-separated hybrid. An even number of electrons was relaxed without spin, and then tested for a lower magnetic state in r²SCAN, but not in the hybrids. \"HSE06, relaxed\" is no single point, but has each structure converged again in HSE06. At each charge DFT relaxed starting structures about the site. Where a first round of those gave a form of the wanted sort, with an even number of electrons, a learned potential proposed more. The lowest form of that sort was taken, which needn't be the lowest in the cell. Where hops were searched, it then settled, step by step, into any lower minimum that it reaches with its charge kept, either over less than 0.2 eV or, if that minimum is no hop away, by a way no higher than its lowest hop. The film wasn't annealed about it. Only the ion F⁻ was searched, between the film's atoms or in the place of an O that it pushes out. The first starts lay within about 3.5 Å of the chosen O, and were followed wherever they relaxed to. A hop moves the defect by over 1.5 Å, or changes which anions are bonded to each other. It keeps its charge all the way, and in r²SCAN has a barrier back of at least 0.15 eV. Ways on which the charge leaves for a band weren't aimed at, and don't count. A move of under 2.5 Å counts only if the ion both loses a metal and gains one. Changing places with an O was hardly searched. A hop may only cross the void that it's in, and leaving that can take several times as much, so the lowest doesn't show how mobile it is. A hop's barrier is r²SCAN's highest saddle over the start, with no zero-point energy or correction for images. Where it has several, those within 0.1 eV of that one were tested too, and some lower ones, as where its prefactor is large. Its rate adds the waiting time over any of them that lengthens the wait by a quarter or more in some method. An untested one may still be the slowest. A rate is along that one way, and counts no time in any minimum but the start. A hop's end may fall further. A single hop may be undone, so these aren't the activation energies of diffusion. Rates are from harmonic transition-state theory with quantum modes and no thermal expansion, times Skodje and Truhlar's tunnelling factor for a parabolic barrier. A prefactor is one saddle's rate divided by exp(−barrier/kT), so it includes the zero-point energy, which the barrier leaves out. Every method's rate has r²SCAN's prefactor, in which any other mode within 15 cm⁻¹ of zero counts as 15. A hop is a site's lowest of its sort in r²SCAN, even where the defect would sooner ionise. A site has no value where none of that sort was converged, and may have none where its search suggests a lower one, so those that have one needn't be typical. Nor has it one in a method in which the hop is shallow, with a filled level at its start or a counted saddle over the conduction edge or within 0.3 eV of it. Of a site's hops that end with the same sort of bonds among anions, only the lowest counts, and none does where a lower way was left unjoined. Two sites that lead to one form and hop count once. Each quantity is over the sites that have it in all the methods shown, if there are at least four, and a method that lacks over a fifth of its sites isn't shown. Any groups are by the metals about the defect's anion at the start.", "film's_making": "The film is modelled by 7 cubic, periodic and stoichiometric cells of 174 atoms, with no surface and no hydrogen of their own. A learned potential cooled each from a melt, at 30 K/ps from 1,900 to 700 K, at no pressure. Most compositions were cooled more slowly, but those like this one then tend to crystallise. 1 more of this film's cells was dropped for beginning to crystallise. r²SCAN relaxed the cells to zero pressure, though a cube keeps a shear stress of about 1 GPa, and aged them: it put a vacancy (neutral, and +2) or a proton at each O, or a hydride beside each metal atom, relaxed, undid that and relaxed again, and kept any form that was over 0.04 eV lower with no O–O or metal–metal bond. A wider search can still find lower ones. A sputtered or ALD film isn't made so, and its structure may differ.", "known_errors": {"hops": "At 14 sites of seven such defects in two compositions, r²SCAN's search was repeated with about twice the starts and paths. Two, of F and Cl in an O's place, found lower starts and hadn't ended. Of the others' 14 lowest barriers, eight stayed within 0.05 eV, and six fell, by 3 to 23%, so a lower hop is often missed. Converged again in cells four times as large, in r²SCAN at the lower cutoff, 13 barriers moved by 0.06 eV (root mean square; 4% of their mean), and one of them by about 20%. Another, which moves 26 atoms, didn't converge there. At the same structures, 94 r²SCAN barriers, none of them O₂'s, differed in VASP by 0.05 eV (root mean square; 4% of their mean), and the oxide ion's by 9%. Against the RPA at the same structures, 131 barriers of F, Cl, N₂ and the oxide ion differed by 8% in r²SCAN, 4% in HSE06, 5% in DD-PBE0 and 14% in HISS (root mean squares, over their mean of 1.3 eV). These defects' prefactors weren't tested, and nor was the harmonic approximation."}, "lab_check": {"hops": "We know of no measured barrier or rate that is surely this defect's, so these values are unchecked."}, "density_g/cm³": 6.63, "sites": "14 in 7 cells, each an O that was chosen at random, apart from its cell's others", "of_which_are_in_a_lower_form_of_their_cell,_to_which_the_defect_led,_and_needn't_be_typical": 4, "sites_at_which_a_hop_was_found,_by_charge": {"−1": 14}, "the barrier of the lowest hop found at charge −1 (F moves to another place), in eV": {"sites": 13, "mean": {"r²SCAN": 0.98, "HSE06": 0.99, "DD-PBE0": 0.99, "HISS": 1.04, "HSE06, relaxed": 0.98}, "standard_deviation": {"r²SCAN": 0.44, "HSE06": 0.47, "DD-PBE0": 0.47, "HISS": 0.54, "HSE06, relaxed": 0.47}, "least": {"r²SCAN": 0.29, "HSE06": 0.32, "DD-PBE0": 0.32, "HISS": 0.3, "HSE06, relaxed": 0.32}, "most": {"r²SCAN": 2.02, "HSE06": 2.09, "DD-PBE0": 2.09, "HISS": 2.28, "HSE06, relaxed": 2.1}, "HSE06's_mean_by_the_metals": {"In2": "1.15 at 3 sites", "In3": "1.10 at 5 sites"}}, "log10 of the rate per second of the lowest hop found at charge −1 (F moves to another place), at 100 °C": {"sites": 13, "mean": {"r²SCAN": -0.4, "HSE06": -0.5, "DD-PBE0": -0.5, "HISS": -1.2, "HSE06, relaxed": -0.4}, "standard_deviation": {"r²SCAN": 5.8, "HSE06": 6.1, "DD-PBE0": 6.0, "HISS": 6.9, "HSE06, relaxed": 6.0}}, "log10 of the rate per second of the lowest hop found at charge −1 (F moves to another place), at 250 °C": {"sites": 13, "mean": {"r²SCAN": 3.4, "HSE06": 3.3, "DD-PBE0": 3.3, "HISS": 2.8, "HSE06, relaxed": 3.4}, "standard_deviation": {"r²SCAN": 4.1, "HSE06": 4.3, "DD-PBE0": 4.3, "HISS": 4.9, "HSE06, relaxed": 4.2}}, "log10 of the rate per second of the lowest hop found at charge −1 (F moves to another place), at 400 °C": {"sites": 13, "mean": {"r²SCAN": 5.5, "HSE06": 5.5, "DD-PBE0": 5.5, "HISS": 5.0, "HSE06, relaxed": 5.5}, "standard_deviation": {"r²SCAN": 3.2, "HSE06": 3.3, "DD-PBE0": 3.3, "HISS": 3.7, "HSE06, relaxed": 3.3}}}